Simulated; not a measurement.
{"material": "C2/m NbSb₂(10-1) on P4₂/mnm Bi₂MgO₆(101)", "family": "metals on semiconductors and insulators", "design": {"substrate": "Bi2MgO6", "film": "NbSb2", "fit": 1}, "method": "One abrupt interface between two stoichiometric slabs in vacuum, at 0 K, with the film strained to the substrate. Indices are on the axes of each space group's standard setting. Each crystal was relaxed beforehand in r²SCAN+rVV10 in VASP. The learned potential PET-MAD ranked its faces and endings, and with D3 chose the arrangement, and but for magnetic metals and some other magnets set the film's thinning and inner displacements and each slab's far face, which DFT holds as they are. r²SCAN+rVV10 in our DFT code (PAW, 480 eV, dipole correction) relaxed up to 6 Å on each side of the interface, and the same atoms of each slab alone, for up to three pairs of endings. The values are those of the pair with the highest work of separation less the cost of its two cuts, which is the potential's less what the bare slabs gain in DFT. Band edges are those of the unstrained bulk crystals in HSE06, plus any spin–orbit shift from r²SCAN in VASP, lined up by the atoms' potentials in each slab's middle, and followed to the interface along any field there.", "check_against_measurements": {"summary": "The barriers were compared with published measurements on 249 pairs, whatever face was measured and with a pair's two barriers related by its measured gap, and were 0.45 eV off for electrons and 0.53 for holes (root mean square), with the largest misses on wide gaps. Their differences between two substrates under one metal beat predicting none, though for electrons only narrowly without the gaps of over 5 eV, but those between two metals on one substrate didn't: they were 0.44 eV off against 0.38, though 70% of those measured at 0.2 eV or more had the right sign. The works were compared with those of 62 pairs, mostly from liquid drops on ceramics or glass and then raised by 28% (the median by which the solid metals' calculated surface energies exceed their liquids' measured surface tensions), and were 0.76 J/m² too high on average, most of all on nitrides, SiC and diamond, and their differences were worse than predicting none (1.04 against 0.54 J/m²). The dipole is unchecked. Where two metals' barriers were calculated to differ by 0.65 eV or more, the measured difference was typically a third of that, so a ranking of metals is the calculation's, and may not hold in real contacts. The 25 electron barriers that were calculated at 0.6 eV or less, with 1.5 eV or more for holes, were 0.5 eV too low on average. About a fifth of the library was added after this comparison: most of its magnets, ordered alloys and semimetals, every crystal of over 24 atoms, and those with Pr, Nd or a noble gas. Eleven electron barriers with those metals, seven of them Cr's, were then 0.77 eV off, or 0.43 without Cr on BN, which was 2.2 eV too low. Three more were stopped unfinished.", "properties": {"electron barrier": {"bar": "missed, with an error in a change of substrate of 0.63 eV, against a bar of 0.40 and 1.31 for predicting no change", "least_change_taken_as_resolved": "0.65 eV"}, "hole barrier": {"bar": "missed, with an error in a change of substrate of 0.80 eV, against a bar of 0.40 and 1.71 for predicting no change", "least_change_taken_as_resolved": "0.8 eV"}}, "failed": {"a barrier's change between two metals on one substrate": "an error of 0.44 eV, against a bar of 0.40 and 0.38 for predicting no change", "work of separation": "an error in a change of 1.04 J/m², against a bar of 0.45 and 0.54 for predicting no change"}}, "known_limit": "Against measurements of liquid metals on crystals with a gap, this method's works of separation did worse than predicting no change. They are those of ideal, clean faces, and can be many times the measured ones, above all on diamond, SiC and nitrides.", "warnings": ["Spin–orbit coupling may close or invert Bi₂MgO₆'s gap, which these edges don't allow for, so they may be out by a few tenths of an eV.", "Nothing tests how far the two crystals would react in time, or whether this interface could be grown. Other faces, endings or oxygen contents can give very different values."], "caution": "Some of these results are doubtful; see the notes after them.", "substrate": {"formula": "Bi2MgO6", "space_group": "P4_2/mnm", "lattice_lengths_A": [4.826, 4.826, 9.764], "face": "(101)", "cells_in_the_ending": 1, "outer_planes_before_relaxing": "MgO₂, Bi₂O₄ at 1.5 Å, Bi₂O₄ at 3.0 Å (the cut goes through a plane of Mg₂O₄, and leaves it partly filled, with MgO₂)", "on_the_relaxed_bare_face": "each element's outermost atom lies at a depth of 0.0 Å for O, 0.5 Å for Mg and 1.6 Å for Bi", "hse06_gap_eV": 1.07, "r2scan_rvv10_gap_without_spin_orbit_coupling_eV": 0.1, "spin_orbit_coupling_included": true, "bare_ionisation_energy_eV": 8.41, "bare_electron_affinity_eV": 7.34}, "film": {"formula": "NbSb2", "space_group": "C2/m", "lattice_lengths_A": [10.262, 3.658, 8.371], "face": "(10-1)", "cells_in_the_ending": 1, "outer_planes_before_relaxing": "Sb, Sb at 0.7 Å, Nb at 1.3 Å, Nb at 1.9 Å", "on_the_relaxed_bare_face": "each element's outermost atom lies at a depth of 0.0 Å for Sb and 1.3 Å for Nb", "note": "The lattice lengths are the unstrained crystal's, and the bare levels the strained film's.", "bare_work_function_eV": 4.81}, "fit": "3 cells of NbSb₂(10-1) on 2 of Bi₂MgO₆(101), with [101] along [010], in 105.1 Å² and 270 atoms; the film is strained by +2.1% and −0.8% in the plane and −0.2% along its normal", "values": {"electron_barrier_eV": -0.88, "hole_barrier_eV": 1.95, "work_of_separation_J_per_m2": 2.97, "shortest_distance_across_A": 1.79, "interface_dipole_eV": -1.65}, "standard_errors": {"electron_barrier_eV": 0.88, "hole_barrier_eV": 0.88, "interface_dipole_eV": 0.88}, "definitions": {"electron_barrier_eV": "The substrate's conduction edge less the Fermi level.", "hole_barrier_eV": "The Fermi level less the substrate's valence edge.", "work_of_separation_J_per_m2": "The energy to part the interface into two relaxed slabs, with the film still strained.", "shortest_distance_across_A": "The shortest distance between an atom of the substrate and one of the film.", "interface_dipole_eV": "How far joining raises the film's levels against the substrate's, from where a common vacuum level puts them.", "standard_errors": "Rough allowances for tied endings, a field in a slab, charge in r²SCAN's bands or a semimetal's gap on the k-mesh. They aren't statistical, and leave out the method's own error."}, "search": ["the learned potential PET-MAD, with D3's dispersion, relaxed 48 placings of 2 pairs of endings, and has a work of separation of 3.16 J/m² for this one", "Bi₂MgO₆ ends, before relaxing and in one cell of its face, in MgO₂, Bi₂O₄ at 1.5 Å, Bi₂O₄ at 3.0 Å (the cut goes through a plane of Mg₂O₄, and leaves it partly filled, with MgO₂)", "NbSb₂ ends, before relaxing and in one cell of its face, in Sb, Sb at 0.7 Å, Nb at 1.3 Å, Nb at 1.9 Å"], "other_endings": ["in the same DFT with Bi₂MgO₆ ending in Bi₂O₄, Mg₂O₄ at 1.5 Å, Bi₂O₄ at 3.0 Å, which ranks 0.68 J/m² behind: electron barrier −1.02 eV, hole barrier 2.08 eV, dipole −1.15 eV and work of separation 2.44 J/m², with a bare ionisation energy of 8.04 eV for Bi₂MgO₆ and Nb–O nearest across (its joined cell's furthest atom, of O, moved 1.96 Å; less sure, for charge in r²SCAN's own bands, a negative barrier, a rearranged joined cell and the start of a reaction or of mixing)"], "bonding": "shortest distance across 1.79 Å (Nb–O, the film's atom first); contacts within 1.17 times their covalent radii and 0.7 Å of both atoms' shortest: Nb–O 3.8 per nm² at 1.79–1.90 Å, Sb–O 6.7 per nm² at 1.88–2.07 Å, Sb–Bi 1.0 per nm² at 3.32 Å", "structure": {"cell_A": [[9.652, 0.0, 0.0], [0.0, 10.891, 0.0], [0.0, 0.0, 51.84]], "symbols": "O Mg O O O Bi Bi O O O O Bi Bi O O O O Mg Mg O O O O Bi Bi O O O O Bi Bi O O O O Mg Mg O O O O Bi Bi O O O O Bi Bi O O O O Mg Mg O O O O Bi Bi O O O O Bi Bi O O O O Mg Mg O O O O Bi Bi O O O O Bi Bi O O O O Mg Mg O O O O Bi Bi O O O O Bi Bi O O O Mg O O Mg O O O Bi Bi O O O O Bi Bi O O O O Mg Mg O O O O Bi Bi O O O O Bi Bi O O O O Mg Mg O O O O Bi Bi O O O O Bi Bi O O O O Mg Mg O O O O Bi Bi O O O O Bi Bi O O O O Mg Mg O O O O Bi Bi O O O O Bi Bi O O O O Mg Mg O O O O Bi Bi O O O O Bi Bi O O O Mg O Sb Sb Nb Nb Sb Sb Sb Sb Nb Nb Sb Sb Sb Sb Nb Nb Sb Sb Sb Sb Nb Nb Sb Sb Sb Sb Nb Nb Sb Sb Sb Sb Nb Nb Sb Sb Sb Sb Nb Nb Sb Sb Sb Sb Nb Nb Sb Sb Sb Sb Nb Nb Sb Sb", "substrate_atoms": 216, "positions_from_the_learned_potential_A": [[4.19, 9.28, 6.64], [0.1, 0.23, 7.13], [1.12, 1.88, 6.79], [3.43, 0.87, 8.22], [3.94, 6.31, 7.98], [9.57, 8.21, 8.23], [2.21, 2.67, 8.27], [1.53, 4.6, 8.28], [1.13, 9.97, 8.37], [3.43, 8.84, 9.67], [3.93, 3.34, 9.35], [9.65, 5.26, 9.57], [2.45, 10.69, 9.76], [1.42, 1.64, 9.88], [1.03, 7.15, 9.68], [3.9, 0.51, 11.04], [3.35, 5.9, 10.95], [9.64, 2.37, 11.12], [2.42, 7.76, 11.11], [0.91, 4.22, 11.17], [1.5, 9.62, 11.27], [3.37, 2.98, 12.42], [3.87, 8.43, 12.42], [0.0, 10.31, 12.55], [2.41, 4.87, 12.55], [1.49, 6.75, 12.66], [0.93, 1.31, 12.66], [3.34, 0.06, 13.89], [3.9, 5.51, 13.89], [0.0, 7.39, 14.0], [2.41, 1.95, 14.0], [1.46, 3.83, 14.13], [0.95, 9.28, 14.13], [3.9, 2.62, 15.32], [3.34, 8.07, 15.32], [0.0, 4.48, 15.44], [2.41, 9.92, 15.44], [0.93, 6.33, 15.56], [1.49, 0.88, 15.56], [3.37, 5.12, 16.75], [3.87, 10.57, 16.75], [0.0, 1.56, 16.88], [2.41, 7.0, 16.88], [1.49, 8.89, 16.98], [0.93, 3.44, 16.98], [3.34, 2.2, 18.22], [3.9, 7.65, 18.22], [0.0, 9.53, 18.32], [2.41, 4.09, 18.32], [1.46, 5.97, 18.46], [0.95, 0.52, 18.46], [3.9, 4.76, 19.65], [3.34, 10.21, 19.65], [0.0, 6.61, 19.76], [2.41, 1.17, 19.76], [0.93, 8.47, 19.88], [1.49, 3.02, 19.88], [3.37, 7.26, 21.07], [3.87, 1.81, 21.07], [0.0, 3.7, 21.21], [2.41, 9.14, 21.21], [1.49, 0.14, 21.31], [0.93, 5.58, 21.31], [3.34, 4.34, 22.55], [3.9, 9.78, 22.55], [0.0, 0.78, 22.65], [2.41, 6.22, 22.65], [1.46, 8.11, 22.78], [0.95, 2.66, 22.78], [3.9, 6.9, 23.97], [3.34, 1.45, 23.97], [0.0, 8.75, 24.09], [2.41, 3.31, 24.09], [0.93, 10.61, 24.21], [1.49, 5.16, 24.21], [3.37, 9.4, 25.4], [3.87, 3.95, 25.4], [0.0, 5.84, 25.53], [2.41, 0.39, 25.53], [1.49, 2.28, 25.64], [0.93, 7.72, 25.64], [3.34, 6.48, 26.87], [3.9, 1.03, 26.87], [0.0, 2.92, 26.98], [2.41, 8.36, 26.98], [1.47, 10.27, 27.14], [0.92, 4.81, 27.19], [3.88, 9.07, 28.27], [3.25, 3.56, 28.36], [9.64, 10.86, 28.44], [2.49, 5.46, 28.37], [0.75, 2.0, 28.76], [1.64, 7.32, 28.63], [3.19, 0.72, 29.65], [3.53, 5.63, 30.26], [9.49, 7.9, 29.86], [2.36, 2.63, 30.05], [1.13, 4.38, 30.89], [0.79, 9.81, 30.04], [2.85, 7.89, 31.87], [3.88, 2.92, 31.44], [9.04, 4.31, 32.18], [2.42, 10.38, 31.16], [1.38, 1.37, 31.8], [0.48, 6.51, 32.97], [3.32, 5.59, 33.5], [2.16, 6.01, 31.66], [1.59, 8.78, 34.7], [9.02, 9.28, 6.64], [4.93, 0.23, 7.13], [5.95, 1.88, 6.79], [8.25, 0.87, 8.22], [8.76, 6.31, 7.98], [4.74, 8.21, 8.23], [7.04, 2.67, 8.27], [6.36, 4.6, 8.28], [5.96, 9.97, 8.37], [8.26, 8.84, 9.67], [8.75, 3.34, 9.35], [4.83, 5.26, 9.57], [7.28, 10.69, 9.76], [6.25, 1.64, 9.88], [5.85, 7.15, 9.68], [8.72, 0.51, 11.04], [8.18, 5.9, 10.95], [4.81, 2.37, 11.12], [7.24, 7.76, 11.11], [5.74, 4.22, 11.17], [6.32, 9.62, 11.27], [8.19, 2.98, 12.42], [8.7, 8.43, 12.42], [4.83, 10.31, 12.55], [7.24, 4.87, 12.55], [6.31, 6.75, 12.66], [5.75, 1.31, 12.66], [8.17, 0.06, 13.89], [8.73, 5.51, 13.89], [4.83, 7.39, 14.0], [7.24, 1.95, 14.0], [6.28, 3.83, 14.13], [5.78, 9.28, 14.13], [8.73, 2.62, 15.32], [8.17, 8.07, 15.32], [4.83, 4.48, 15.44], [7.24, 9.92, 15.44], [5.75, 6.33, 15.56], [6.31, 0.88, 15.56], [8.19, 5.12, 16.75], [8.7, 10.57, 16.75], [4.83, 1.56, 16.88], [7.24, 7.0, 16.88], [6.31, 8.89, 16.98], [5.75, 3.44, 16.98], [8.17, 2.2, 18.22], [8.73, 7.65, 18.22], [4.83, 9.53, 18.32], [7.24, 4.09, 18.32], [6.28, 5.97, 18.46], [5.78, 0.52, 18.46], [8.73, 4.76, 19.65], [8.17, 10.21, 19.65], [4.83, 6.61, 19.76], [7.24, 1.17, 19.76], [5.75, 8.47, 19.88], [6.31, 3.02, 19.88], [8.19, 7.26, 21.07], [8.7, 1.81, 21.07], [4.83, 3.7, 21.21], [7.24, 9.14, 21.21], [6.31, 0.14, 21.31], [5.75, 5.58, 21.31], [8.17, 4.34, 22.55], [8.73, 9.78, 22.55], [4.83, 0.78, 22.65], [7.24, 6.22, 22.65], [6.28, 8.11, 22.78], [5.78, 2.66, 22.78], [8.73, 6.9, 23.97], [8.17, 1.45, 23.97], [4.83, 8.75, 24.09], [7.24, 3.31, 24.09], [5.75, 10.61, 24.21], [6.31, 5.16, 24.21], [8.19, 9.4, 25.4], [8.7, 3.95, 25.4], [4.83, 5.84, 25.53], [7.24, 0.39, 25.53], [6.31, 2.28, 25.64], [5.75, 7.72, 25.64], [8.17, 6.48, 26.87], [8.73, 1.03, 26.87], [4.83, 2.92, 26.98], [7.24, 8.36, 26.98], [6.29, 10.24, 27.12], [5.75, 4.79, 27.08], [8.7, 9.04, 28.29], [8.27, 3.73, 28.35], [4.76, 10.87, 28.41], [7.13, 5.4, 28.3], [5.74, 1.77, 28.51], [6.49, 7.27, 28.63], [8.1, 0.59, 29.74], [7.96, 5.78, 31.31], [4.82, 7.91, 29.78], [7.31, 2.47, 29.6], [6.12, 4.22, 29.61], [5.64, 9.91, 30.03], [8.06, 8.71, 31.49], [7.63, 2.75, 31.59], [5.09, 4.69, 31.35], [7.07, 10.5, 31.43], [4.89, 9.89, 32.7], [5.59, 7.12, 32.28], [7.17, 5.69, 34.33], [7.53, 7.19, 32.65], [7.08, 8.44, 34.36], [7.57, 7.06, 45.2], [1.76, 7.06, 44.7], [9.43, 8.88, 43.78], [6.34, 5.25, 43.26], [4.07, 7.07, 42.96], [8.13, 7.06, 41.96], [1.27, 8.88, 41.34], [5.23, 8.89, 40.64], [3.1, 7.07, 40.07], [9.59, 7.05, 39.42], [7.47, 8.91, 38.84], [1.81, 8.87, 38.18], [4.62, 7.01, 37.2], [8.59, 7.08, 36.73], [6.55, 8.98, 35.97], [3.32, 5.12, 35.27], [1.01, 6.82, 34.79], [4.21, 7.99, 33.21], [7.57, 3.43, 45.2], [1.76, 3.43, 44.7], [9.43, 5.25, 43.78], [6.34, 1.62, 43.26], [4.07, 3.44, 42.96], [8.13, 3.43, 41.96], [1.27, 5.25, 41.34], [5.23, 5.26, 40.64], [3.1, 3.44, 40.07], [9.59, 3.44, 39.42], [7.44, 5.25, 38.86], [1.86, 5.26, 38.13], [4.55, 3.38, 37.51], [8.58, 3.36, 36.71], [6.51, 5.17, 35.9], [3.16, 1.7, 35.63], [1.12, 3.44, 34.93], [5.19, 3.16, 34.27], [7.57, 10.69, 45.2], [1.76, 10.69, 44.7], [9.43, 1.62, 43.78], [6.34, 8.88, 43.26], [4.07, 10.7, 42.96], [8.13, 10.69, 41.96], [1.27, 1.62, 41.34], [5.23, 1.63, 40.64], [3.1, 10.7, 40.07], [9.6, 10.7, 39.4], [7.45, 1.6, 38.91], [1.8, 1.63, 38.14], [4.49, 10.77, 37.55], [8.68, 10.79, 36.55], [6.39, 1.57, 36.28], [3.21, 8.94, 35.69], [1.07, 0.89, 33.79], [4.9, 10.76, 34.48]], "relaxed_positions_A": [[4.19, 9.28, 6.64], [0.1, 0.23, 7.13], [1.12, 1.88, 6.79], [3.43, 0.87, 8.22], [3.94, 6.31, 7.98], [9.57, 8.21, 8.23], [2.21, 2.67, 8.27], [1.53, 4.6, 8.28], [1.13, 9.97, 8.37], [3.43, 8.84, 9.67], [3.93, 3.34, 9.35], [9.65, 5.26, 9.57], [2.45, 10.69, 9.76], [1.42, 1.64, 9.88], [1.03, 7.15, 9.68], [3.9, 0.51, 11.04], [3.35, 5.9, 10.95], [9.64, 2.37, 11.12], [2.42, 7.76, 11.11], [0.91, 4.22, 11.17], [1.5, 9.62, 11.27], [3.37, 2.98, 12.42], [3.87, 8.43, 12.42], [0.0, 10.31, 12.55], [2.41, 4.87, 12.55], [1.49, 6.75, 12.66], [0.93, 1.31, 12.66], [3.34, 0.06, 13.89], [3.9, 5.51, 13.89], [0.0, 7.39, 14.0], [2.41, 1.95, 14.0], [1.46, 3.83, 14.13], [0.95, 9.28, 14.13], [3.9, 2.62, 15.32], [3.34, 8.07, 15.32], [0.0, 4.48, 15.44], [2.41, 9.92, 15.44], [0.93, 6.33, 15.56], [1.49, 0.88, 15.56], [3.37, 5.12, 16.75], [3.87, 10.57, 16.75], [0.0, 1.56, 16.88], [2.41, 7.0, 16.88], [1.49, 8.89, 16.98], [0.93, 3.44, 16.98], [3.34, 2.2, 18.22], [3.9, 7.65, 18.22], [0.0, 9.53, 18.32], [2.41, 4.09, 18.32], [1.46, 5.97, 18.46], [0.95, 0.52, 18.46], [3.9, 4.76, 19.65], [3.34, 10.21, 19.65], [0.0, 6.61, 19.76], [2.41, 1.17, 19.76], [0.93, 8.47, 19.88], [1.49, 3.02, 19.88], [3.37, 7.26, 21.07], [3.87, 1.81, 21.07], [0.0, 3.7, 21.21], [2.41, 9.14, 21.21], [1.49, 0.14, 21.31], [0.93, 5.58, 21.31], [3.34, 4.34, 22.55], [3.9, 9.78, 22.55], [0.0, 0.78, 22.65], [2.41, 6.22, 22.65], [1.46, 8.11, 22.78], [0.95, 2.66, 22.78], [3.9, 6.9, 23.97], [3.34, 1.45, 23.97], [0.0, 8.75, 24.09], [2.41, 3.31, 24.09], [0.93, 10.61, 24.21], [1.49, 5.16, 24.21], [3.37, 9.4, 25.4], [3.87, 3.95, 25.4], [0.0, 5.84, 25.53], [2.41, 0.39, 25.53], [1.49, 2.28, 25.64], [0.93, 7.72, 25.64], [3.34, 6.48, 26.87], [3.9, 1.03, 26.87], [0.0, 2.92, 26.98], [2.41, 8.36, 26.98], [1.46, 10.27, 27.13], [0.93, 4.81, 27.18], [3.85, 9.08, 28.3], [3.26, 3.58, 28.35], [9.64, 10.87, 28.45], [2.5, 5.46, 28.38], [0.75, 1.99, 28.75], [1.62, 7.31, 28.61], [3.22, 0.76, 29.6], [3.54, 5.64, 30.27], [9.5, 7.92, 29.87], [2.37, 2.65, 30.03], [1.12, 4.38, 30.9], [0.8, 9.82, 30.03], [2.85, 7.86, 31.92], [3.88, 2.93, 31.43], [9.01, 4.36, 32.19], [2.51, 10.35, 31.06], [1.5, 1.29, 31.78], [0.5, 6.52, 32.97], [3.33, 5.53, 33.48], [2.17, 5.98, 31.7], [1.55, 8.82, 34.7], [9.02, 9.28, 6.64], [4.93, 0.23, 7.13], [5.95, 1.88, 6.79], [8.25, 0.87, 8.22], [8.76, 6.31, 7.98], [4.74, 8.21, 8.23], [7.04, 2.67, 8.27], [6.36, 4.6, 8.28], [5.96, 9.97, 8.37], [8.26, 8.84, 9.67], [8.75, 3.34, 9.35], [4.83, 5.26, 9.57], [7.28, 10.69, 9.76], [6.25, 1.64, 9.88], [5.85, 7.15, 9.68], [8.72, 0.51, 11.04], [8.18, 5.9, 10.95], [4.81, 2.37, 11.12], [7.24, 7.76, 11.11], [5.74, 4.22, 11.17], [6.32, 9.62, 11.27], [8.19, 2.98, 12.42], [8.7, 8.43, 12.42], [4.83, 10.31, 12.55], [7.24, 4.87, 12.55], [6.31, 6.75, 12.66], [5.75, 1.31, 12.66], [8.17, 0.06, 13.89], [8.73, 5.51, 13.89], [4.83, 7.39, 14.0], [7.24, 1.95, 14.0], [6.28, 3.83, 14.13], [5.78, 9.28, 14.13], [8.73, 2.62, 15.32], [8.17, 8.07, 15.32], [4.83, 4.48, 15.44], [7.24, 9.92, 15.44], [5.75, 6.33, 15.56], [6.31, 0.88, 15.56], [8.19, 5.12, 16.75], [8.7, 10.57, 16.75], [4.83, 1.56, 16.88], [7.24, 7.0, 16.88], [6.31, 8.89, 16.98], [5.75, 3.44, 16.98], [8.17, 2.2, 18.22], [8.73, 7.65, 18.22], [4.83, 9.53, 18.32], [7.24, 4.09, 18.32], [6.28, 5.97, 18.46], [5.78, 0.52, 18.46], [8.73, 4.76, 19.65], [8.17, 10.21, 19.65], [4.83, 6.61, 19.76], [7.24, 1.17, 19.76], [5.75, 8.47, 19.88], [6.31, 3.02, 19.88], [8.19, 7.26, 21.07], [8.7, 1.81, 21.07], [4.83, 3.7, 21.21], [7.24, 9.14, 21.21], [6.31, 0.14, 21.31], [5.75, 5.58, 21.31], [8.17, 4.34, 22.55], [8.73, 9.78, 22.55], [4.83, 0.78, 22.65], [7.24, 6.22, 22.65], [6.28, 8.11, 22.78], [5.78, 2.66, 22.78], [8.73, 6.9, 23.97], [8.17, 1.45, 23.97], [4.83, 8.75, 24.09], [7.24, 3.31, 24.09], [5.75, 10.61, 24.21], [6.31, 5.16, 24.21], [8.19, 9.4, 25.4], [8.7, 3.95, 25.4], [4.83, 5.84, 25.53], [7.24, 0.39, 25.53], [6.31, 2.28, 25.64], [5.75, 7.72, 25.64], [8.17, 6.48, 26.87], [8.73, 1.03, 26.87], [4.83, 2.92, 26.98], [7.24, 8.36, 26.98], [6.28, 10.23, 27.12], [5.76, 4.79, 27.07], [8.69, 9.04, 28.3], [8.28, 3.74, 28.35], [4.77, 10.87, 28.4], [7.14, 5.41, 28.31], [5.76, 1.76, 28.49], [6.45, 7.27, 28.61], [8.09, 0.59, 29.76], [7.94, 5.82, 31.28], [4.81, 7.9, 29.79], [7.3, 2.48, 29.61], [6.11, 4.22, 29.61], [5.63, 9.91, 30.03], [8.06, 8.73, 31.48], [7.63, 2.76, 31.59], [5.1, 4.69, 31.38], [7.05, 10.5, 31.44], [4.86, 9.86, 32.71], [5.59, 7.14, 32.24], [7.19, 5.67, 34.31], [7.53, 7.21, 32.66], [7.06, 8.47, 34.33], [7.54, 7.05, 45.25], [1.72, 7.05, 44.75], [9.4, 8.86, 43.83], [6.31, 5.24, 43.31], [4.04, 7.05, 43.01], [8.1, 7.05, 42.01], [1.23, 8.87, 41.39], [5.19, 8.87, 40.69], [3.07, 7.06, 40.12], [9.58, 7.05, 39.45], [7.45, 8.94, 38.87], [1.82, 8.85, 38.23], [4.68, 7.0, 37.16], [8.59, 7.09, 36.76], [6.57, 8.98, 35.97], [3.29, 5.11, 35.28], [1.01, 6.83, 34.8], [4.23, 7.96, 33.23], [7.54, 3.42, 45.25], [1.72, 3.42, 44.75], [9.4, 5.23, 43.83], [6.31, 1.61, 43.31], [4.04, 3.42, 43.01], [8.1, 3.42, 42.01], [1.23, 5.24, 41.39], [5.19, 5.24, 40.69], [3.07, 3.43, 40.12], [9.59, 3.43, 39.46], [7.43, 5.23, 38.89], [1.84, 5.24, 38.15], [4.53, 3.41, 37.5], [8.58, 3.36, 36.76], [6.54, 5.14, 35.9], [3.18, 1.69, 35.66], [1.12, 3.38, 34.96], [5.19, 3.09, 34.3], [7.54, 10.68, 45.25], [1.72, 10.68, 44.75], [9.4, 1.6, 43.83], [6.31, 8.87, 43.31], [4.04, 10.68, 43.01], [8.1, 10.68, 42.01], [1.23, 1.61, 41.39], [5.19, 1.61, 40.69], [3.07, 10.69, 40.12], [9.59, 10.69, 39.44], [7.43, 1.56, 38.92], [1.84, 1.62, 38.19], [4.49, 10.71, 37.57], [8.71, 10.76, 36.55], [6.37, 1.55, 36.28], [3.16, 8.89, 35.7], [0.98, 0.93, 33.73], [4.85, 10.75, 34.51]], "largest_force_eV_per_A": 0.079}, "notes_on_the_results": {"warnings": ["Bi₂MgO₆'s bare levels, and so the dipole, are those of its partly filled plane, and may be far from a real surface's. So may the line-up, where the crystals hardly bond.", "The Fermi level has reached r²SCAN's own conduction band, whose carriers hold it back, so the barriers are less sure. The edges are read just behind the relaxed atoms.", "A negative barrier's size isn't reliable, since the edges were corrected after the charge had settled, and the k-mesh misses the band's extremum. It means that there is little or no barrier, and that the other is about the gap.", "NbSb₂ has few states at its Fermi level, which its faces, strain or doping can therefore move, and it's calculated without spin–orbit coupling.", "The joined cell has rearranged, moving an atom of O in Bi₂MgO₆ by 3.2 Å and an atom of Sb in NbSb₂ by 1.7 Å, and another search could end elsewhere.", "The crystals have begun to react or mix, and the values include that. These atoms have lost at least half of their shortest bonds to their own crystal, and are bonded to the other: 4 O of Bi₂MgO₆ (from Bi to Nb) and 1 O of Bi₂MgO₆ (from Bi to Sb)."]}, "run_times": ["structure search with the learned potential PET-MAD and D3 (270 atoms): 1,862 s on 16 vCPUs (AMD EPYC).", "r²SCAN+rVV10 potentials and edges of a bulk crystal in our DFT code (18 atoms): 6 s on 16 vCPUs (AMD EPYC).", "HSE06 band edges of a bulk crystal in our DFT code (18 atoms): 12 s on 16 vCPUs (AMD EPYC).", "r²SCAN+rVV10 relaxation of a slab in our DFT code, 5 runs (54 to 270 atoms): 73 to 3,039 s each on 16 vCPUs (Intel Xeon).", "r²SCAN+rVV10 single point of a slab in our DFT code, 4 runs (216 to 270 atoms): 315 to 1,000 s each on 60 vCPUs (AMD EPYC, Intel Xeon).", "r²SCAN+rVV10 single point of a slab in our DFT code (54 atoms): 123 s on 16 vCPUs (Intel Xeon)."]}